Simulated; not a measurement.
{"formula": "RaTiSi3O9", "space_group": "P-6c2", "property": "orbital make-up of the electronic states", "method": {"name": "r²SCAN, with Löwdin's projections of the states", "program": "our DFT code", "known_error": "In our tests on 61 crystals, our DFT code and VASP agreed within 0.05 eV on a centre and 1 point on a share nine times in ten, but another choice of orbitals often changes a share by 10 to 60% of itself, and typically moves a centre by 0.1 eV, or by 0.3 for an early metal's d and 0.7 for a metal's p."}, "notes": ["Our DFT code projects the states on free atoms' orbitals, made orthogonal by Löwdin's method, and our own script averages over energy, so counts and shares are approximate.", "A shell's centre is the mean energy of the middle 80% of its filled states, over all its element's atoms, and its marks are the means around their 10% and 90% points. Its count includes its share of the bonds, so a formally empty shell has one too.", "What a shell has below the lowest energy that is counted, as in the 2s bands of N, O and F, is left out, so its count can be short.", "Energies are from the valence-band top, and states are counted down to −12 eV. A shell may have gaps between its marks, so its centre is a mean and needn't be a level. Weight in a distant band can pull a mark far out, and the centre too.", "The shares of the highest filled and the lowest empty state are means over any states that are degenerate with them. Those within 0.3 eV can differ, since a flatter band nearby can outweigh that state.", "The rest of the states lies in shells that aren't named, such as most elements' outer s, or in no orbital, as between the atoms. Most metals' empty p shells aren't projected on, so their neighbours' counts and shares take in part of that weight.", "The empty d shell of Ra is projected on for the shares, and not for the counts.", "The d shell of Ra is wide enough to take in part of the neighbours' states, so its weight in the filled states can be too high.", "The values leave out spin–orbit coupling.", "The remaining notes are on the crystal's structure and ground state.", "Nearly all the compounds of Ra from which the hull is built are copies of like elements' compounds, so a missing competing phase is likelier than usual.", "In a wide-gap oxide of Ti, V, Nb, Ta, Mo or W, the gap in r²SCAN is typically 0 to 15% below the measured edge of absorption, by our tests."], "structure": {"cell": {"a": 6.719, "c": 9.798}, "sites": [["Ra", "2a", 0, 0, 0], ["Ti", "2c", "1/3", "2/3", 0], ["Si", "6k", 0.4526, 0.045, 0.25], ["O", "6k", 0.4136, 0.2691, 0.25], ["O", "12l", 0.0964, 0.427, 0.1135]], "relaxed_in": "r²SCAN", "starting_structure": "a guess, made by putting other elements into another crystal's structure, with its cell estimated from like compounds, by learned potentials and a fit to DFT's volumes"}, "values": {"filled_shells": {"Ti 3d": {"electrons_per_atom": 1.9, "centre_eV": -3.44, "lower_mark_eV": -5.4, "upper_mark_eV": -1.6}, "Si 3p": {"electrons_per_atom": 0.9, "centre_eV": -4.52, "lower_mark_eV": -6.9, "upper_mark_eV": -2.0}, "O 2p": {"electrons_per_atom": 5.1, "centre_eV": -2.73, "lower_mark_eV": -6.0, "upper_mark_eV": -0.7}}, "shares_within_0.3_eV_of_the_valence_band_top_percent": {"O 2p": 97, "Ra 6d": 1, "the rest": 1}, "shares_within_0.3_eV_of_the_conduction_band_bottom_percent": {"Ti 3d": 82, "O 2p": 12, "Si 3p": 2, "Ra 6d": 1, "the rest": 3}, "shares_of_the_highest_filled_state_percent": {"O 2p": 99, "the rest": 1}, "shares_of_the_lowest_empty_state_percent": {"Ti 3d": 84, "O 2p": 8, "Si 3p": 3, "Ra 6d": 1, "the rest": 5}}, "ground_state": {"method": "r²SCAN", "program": "our DFT code", "energy_above_hull_meV_per_atom": 0, "magnetic_order": "none"}, "run_times": {"this_property": ["Our DFT code, r²SCAN single point with density of states, 2 runs (28 atoms, 75 k-points, 600-point k-mesh for the density of states): 71 to 78 s each on 16 vCPUs (Intel Xeon).", "Of these, the runs added for the analysis of the shells (methods run: r²SCAN) used 19 vCPU-minutes.", "Of these, the runs added for the analysis of the band edges (methods run: r²SCAN) used 21 vCPU-minutes.", "A calculation may also rest on runs that weren't added for it."]}}